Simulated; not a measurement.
{"formula": "Ta3NbMo8", "space_group": "Immm", "property": "Bader charges", "method": {"name": "r²SCAN, with Bader's analysis of the density", "program": "our DFT code", "known_error": "In our tests on over 100 crystals, our DFT code's and VASP's mean charges of an element differed by 0.01 e in the median, and by about 0.3 e at most, in perchlorates, where our DFT code's match a calculation with all the electrons."}, "notes": ["A Bader charge is not an oxidation state: in a salt it's usually smaller, and in an alloy it also counts how the atoms share the space.", "Our own script averages the atoms' charges, and gives any maximum of the density on a bond between two like atoms of a non-metal or metalloid to those atoms.", "Electrons between the atoms, as in an electride, count as an atom's unless the density has a maximum there.", "The values leave out spin–orbit coupling."], "values": {"mean_charges_e": {"Ta": 0.56, "Nb": 0.67, "Mo": -0.29}, "mean_basin_volumes_Å3": {"Ta": 15.5, "Nb": 14.6, "Mo": 16.8}}, "structure": {"cell": {"a": 4.516, "b": 9.013, "c": 9.626}, "sites": [["Ta", "2a", 0, 0, 0], ["Ta", "4h", 0, 0.2508, 0.5], ["Nb", "2d", 0.5, 0, 0.5], ["Mo", "4i", 0, 0, 0.3294], ["Mo", "4j", 0.5, 0, 0.1706], ["Mo", "8l", 0, 0.2501, 0.1708]], "relaxed_in": "r²SCAN", "starting_structure": "a guess, made by putting other elements into another crystal's structure, and relaxing or resizing it with learned potentials"}, "ground_state": {"method": "r²SCAN", "program": "our DFT code", "energy_above_hull_meV_per_atom": 1, "magnetic_order": "none"}, "run_times": {"this_property": ["Our DFT code, r²SCAN single point with Bader charges (12 atoms, 540 k-points): 20 s on 16 vCPUs (AMD EPYC)."]}}